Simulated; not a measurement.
{"series": "Ni clusters on α-cristobalite SiO₂(101) with 4.9 single silanols per nm²", "what_changes": "the number of atoms", "about": "These values are gathered from the members' own records, and the series may have further members that aren't given here. A pair of members is compared in the methods that have both. The methods disagree on it if two put it in opposite orders, each by more than any stated margin, and it's otherwise too close to tell if one is within that margin. Signs are counted likewise. A percentage is null where the mean size is within the margin. Agreement between methods doesn't show that they're right.", "quantities": [{"quantity": "heaped less flat, for the whole cluster (positive if flat is lower), in eV", "methods_and_checks": ["Slab DFT in our DFT code, on the lowest flat and heaped clusters that a search with learned potentials and DFT found. Each semilocal method relaxed those, and any hybrid's or VASP's values are single points. A positive binding is a gain. One that breaks or much stretches a bond of the slab counts as reacted, and is used only where no other was found, or where most clusters react. A cluster is heaped if an atom sits on top of others, or stands over 1.2 Å above one and clearly further from the slab, so an upright one counts. Any other is called flat, and can be tilted, puckered or even three-dimensional. Either may be a saddle. This method missed our own marks against measurements. In r²SCAN+rVV10, dimers' binding on metals had a median error of 47% (0.09 eV; always guessing the measured median gives 34%), too strong in 6 of 14, with the right sign in 10 of 11 changes over 0.1 eV. Lone atoms' binding, nearly all on metals, had a median error of 26% (0.53 eV; always guessing the measured median gives 15%), too strong in 21 of 26, with the right sign in 48 of 62 changes over 0.1 eV. Whether the flat cluster of six is the lower gave the observed wetting in 50 of 59 pairs, and wrongly said 'wets' in 9 and 'does not wet' in 0, while guessing that metals alone are wetted gets 50. No nitride, silica or passivated face was among these. The search can miss a form's lowest cluster, and the slab, its mesh or a sheet's cell can be too small. A search of twice the effort from another seed, on 25 random pairs whose surface mostly stays intact, ended over 0.1 eV lower for 8 of 129 structures and as much higher for 1 (by at most 1.2 eV, or 11% of that one's binding against free atoms). It found 6 forms that the first hadn't, and missed 3. With a denser mesh (and a metal one layer thicker) or a wider sheet, the binding per atom of 12 clusters of four against free atoms moved by at most 0.09 eV (2%). Heaped less flat moved by at most 0.11 eV (10% of its mean size), but for one case whose new search missed the lowest heap, by 2.0 eV."], "members": [{"member": "2 atoms", "note": "A reacted structure lies 1.9 eV lower in r²SCAN+rVV10. Its own record lists doubts.", "r²SCAN+rVV10": -0.09, "PBEsol": -0.11, "rev-vdW-DF2": -0.16, "HSE06+D3(BJ)": -0.05}, {"member": "3 atoms", "note": "Its flat form's atoms differ in height by 1.1 Å, so that form isn't a level layer. A reacted structure lies 1.7 eV lower in r²SCAN+rVV10. Its own record lists doubts.", "r²SCAN+rVV10": 0.0, "PBEsol": 0.06, "rev-vdW-DF2": 0.01}, {"member": "4 atoms", "note": "Its flat form's atoms differ in height by 1.1 Å, so that form isn't a level layer. A reacted structure lies 1.1 eV lower in r²SCAN+rVV10. Its own record lists doubts.", "r²SCAN+rVV10": -0.29, "HSE06+D3(BJ)": 0.31}, {"member": "5 atoms", "note": "Its own record lists doubts.", "r²SCAN+rVV10": -0.96}], "agreement": {"margin": 0.05, "all methods": {"on_each_member's_sign": {"agree": 0, "disagree": 1, "too_close_to_tell": 2}, "on_each_pair's_order": {"agree": 1, "disagree": 1}}, "PBEsol against r²SCAN+rVV10": {"on_each_member's_sign": {"agree": 1, "disagree": 0, "too_close_to_tell": 1}, "on_each_pair's_order": {"agree": 1, "disagree": 0}, "mean_difference": 0.02, "mean_absolute_difference_as_percent_of_the_mean_size": null, "mean_absolute_difference_in_changes_between_members_as_percent_of_their_mean_size": 88.9}, "rev-vdW-DF2 against r²SCAN+rVV10": {"on_each_member's_sign": {"agree": 1, "disagree": 0, "too_close_to_tell": 1}, "on_each_pair's_order": {"agree": 1, "disagree": 0}, "mean_difference": -0.03, "mean_absolute_difference_as_percent_of_the_mean_size": null, "mean_absolute_difference_in_changes_between_members_as_percent_of_their_mean_size": 88.9}, "HSE06+D3(BJ) against r²SCAN+rVV10": {"on_each_member's_sign": {"agree": 0, "disagree": 1, "too_close_to_tell": 1}, "on_each_pair's_order": {"agree": 0, "disagree": 1}, "mean_difference": 0.32, "mean_absolute_difference_as_percent_of_the_mean_size": 168.4, "mean_absolute_difference_in_changes_between_members_as_percent_of_their_mean_size": 280.0}}}, {"quantity": "binding of the last atom, against a lone adatom, in eV", "methods_and_checks": ["Slab DFT in our DFT code, on the lowest flat and heaped clusters that a search with learned potentials and DFT found. Each semilocal method relaxed those, and any hybrid's or VASP's values are single points. A positive binding is a gain. One that breaks or much stretches a bond of the slab counts as reacted, and is used only where no other was found, or where most clusters react. A cluster is heaped if an atom sits on top of others, or stands over 1.2 Å above one and clearly further from the slab, so an upright one counts. Any other is called flat, and can be tilted, puckered or even three-dimensional. Either may be a saddle. This method missed our own marks against measurements. In r²SCAN+rVV10, dimers' binding on metals had a median error of 47% (0.09 eV; always guessing the measured median gives 34%), too strong in 6 of 14, with the right sign in 10 of 11 changes over 0.1 eV. Lone atoms' binding, nearly all on metals, had a median error of 26% (0.53 eV; always guessing the measured median gives 15%), too strong in 21 of 26, with the right sign in 48 of 62 changes over 0.1 eV. Whether the flat cluster of six is the lower gave the observed wetting in 50 of 59 pairs, and wrongly said 'wets' in 9 and 'does not wet' in 0, while guessing that metals alone are wetted gets 50. No nitride, silica or passivated face was among these. The search can miss a form's lowest cluster, and the slab, its mesh or a sheet's cell can be too small. A search of twice the effort from another seed, on 25 random pairs whose surface mostly stays intact, ended over 0.1 eV lower for 8 of 129 structures and as much higher for 1 (by at most 1.2 eV, or 11% of that one's binding against free atoms). It found 6 forms that the first hadn't, and missed 3. With a denser mesh (and a metal one layer thicker) or a wider sheet, the binding per atom of 12 clusters of four against free atoms moved by at most 0.09 eV (2%). Heaped less flat moved by at most 0.11 eV (10% of its mean size), but for one case whose new search missed the lowest heap, by 2.0 eV."], "members": [{"member": "2 atoms", "note": "A reacted structure lies 1.9 eV lower in r²SCAN+rVV10. Its own record lists doubts.", "r²SCAN+rVV10": 1.32, "PBEsol": 0.5, "rev-vdW-DF2": 0.98, "HSE06+D3(BJ)": 1.69}, {"member": "3 atoms", "note": "Its flat form's atoms differ in height by 1.1 Å, so that form isn't a level layer. A reacted structure lies 1.7 eV lower in r²SCAN+rVV10. Its own record lists doubts.", "r²SCAN+rVV10": 1.58, "PBEsol": 1.56, "rev-vdW-DF2": 1.61}, {"member": "4 atoms", "note": "Its flat form's atoms differ in height by 1.1 Å, so that form isn't a level layer. A reacted structure lies 1.1 eV lower in r²SCAN+rVV10. Its own record lists doubts.", "r²SCAN+rVV10": 1.97, "PBEsol": 1.75, "rev-vdW-DF2": 1.74}, {"member": "5 atoms", "note": "Its own record lists doubts.", "r²SCAN+rVV10": 2.2, "PBEsol": 1.63, "rev-vdW-DF2": 1.79}, {"member": "6 atoms", "note": "A reacted structure lies 1.4 eV lower in r²SCAN+rVV10. Its own record lists doubts.", "r²SCAN+rVV10": 2.1, "PBEsol": 1.74, "rev-vdW-DF2": 1.73}], "agreement": {"margin": 0.05, "all methods": {"on_each_member's_sign": {"agree": 5, "disagree": 0}, "on_each_pair's_order": {"agree": 7, "disagree": 2, "too_close_to_tell": 1}}, "PBEsol against r²SCAN+rVV10": {"on_each_member's_sign": {"agree": 5, "disagree": 0}, "on_each_pair's_order": {"agree": 7, "disagree": 2, "too_close_to_tell": 1}, "mean_difference": -0.398, "mean_absolute_difference_as_percent_of_the_mean_size": 21.7, "mean_absolute_difference_in_changes_between_members_as_percent_of_their_mean_size": 85.5}, "rev-vdW-DF2 against r²SCAN+rVV10": {"on_each_member's_sign": {"agree": 5, "disagree": 0}, "on_each_pair's_order": {"agree": 8, "disagree": 0, "too_close_to_tell": 2}, "mean_difference": -0.264, "mean_absolute_difference_as_percent_of_the_mean_size": 15.0, "mean_absolute_difference_in_changes_between_members_as_percent_of_their_mean_size": 44.7}}}, {"quantity": "energy per atom over the bulk metal, in eV", "methods_and_checks": ["Slab DFT in our DFT code, on the lowest flat and heaped clusters that a search with learned potentials and DFT found. Each semilocal method relaxed those, and any hybrid's or VASP's values are single points. A positive binding is a gain. One that breaks or much stretches a bond of the slab counts as reacted, and is used only where no other was found, or where most clusters react. A cluster is heaped if an atom sits on top of others, or stands over 1.2 Å above one and clearly further from the slab, so an upright one counts. Any other is called flat, and can be tilted, puckered or even three-dimensional. Either may be a saddle. This method missed our own marks against measurements. In r²SCAN+rVV10, dimers' binding on metals had a median error of 47% (0.09 eV; always guessing the measured median gives 34%), too strong in 6 of 14, with the right sign in 10 of 11 changes over 0.1 eV. Lone atoms' binding, nearly all on metals, had a median error of 26% (0.53 eV; always guessing the measured median gives 15%), too strong in 21 of 26, with the right sign in 48 of 62 changes over 0.1 eV. Whether the flat cluster of six is the lower gave the observed wetting in 50 of 59 pairs, and wrongly said 'wets' in 9 and 'does not wet' in 0, while guessing that metals alone are wetted gets 50. No nitride, silica or passivated face was among these. The search can miss a form's lowest cluster, and the slab, its mesh or a sheet's cell can be too small. A search of twice the effort from another seed, on 25 random pairs whose surface mostly stays intact, ended over 0.1 eV lower for 8 of 129 structures and as much higher for 1 (by at most 1.2 eV, or 11% of that one's binding against free atoms). It found 6 forms that the first hadn't, and missed 3. With a denser mesh (and a metal one layer thicker) or a wider sheet, the binding per atom of 12 clusters of four against free atoms moved by at most 0.09 eV (2%). Heaped less flat moved by at most 0.11 eV (10% of its mean size), but for one case whose new search missed the lowest heap, by 2.0 eV."], "members": [{"member": "2 atoms", "note": "A reacted structure lies 1.9 eV lower in r²SCAN+rVV10. Its own record lists doubts.", "r²SCAN+rVV10": 3.0, "PBEsol": 3.18, "rev-vdW-DF2": 2.89}, {"member": "3 atoms", "note": "Its flat form's atoms differ in height by 1.1 Å, so that form isn't a level layer. A reacted structure lies 1.7 eV lower in r²SCAN+rVV10. Its own record lists doubts.", "r²SCAN+rVV10": 2.7, "PBEsol": 2.75, "rev-vdW-DF2": 2.51}, {"member": "4 atoms", "note": "Its flat form's atoms differ in height by 1.1 Å, so that form isn't a level layer. A reacted structure lies 1.1 eV lower in r²SCAN+rVV10. Its own record lists doubts.", "r²SCAN+rVV10": 2.45, "PBEsol": 2.48, "rev-vdW-DF2": 2.29}, {"member": "5 atoms", "note": "Its own record lists doubts.", "r²SCAN+rVV10": 2.25, "PBEsol": 2.34, "rev-vdW-DF2": 2.15}, {"member": "6 atoms", "note": "A reacted structure lies 1.4 eV lower in r²SCAN+rVV10. Its own record lists doubts.", "r²SCAN+rVV10": 2.14, "PBEsol": 2.24, "rev-vdW-DF2": 2.07}], "agreement": {"margin": 0.04, "all methods": {"on_each_member's_sign": {"agree": 5, "disagree": 0}, "on_each_pair's_order": {"agree": 10, "disagree": 0}}, "PBEsol against r²SCAN+rVV10": {"on_each_member's_sign": {"agree": 5, "disagree": 0}, "on_each_pair's_order": {"agree": 10, "disagree": 0}, "mean_difference": 0.09, "mean_absolute_difference_as_percent_of_the_mean_size": 3.6, "mean_absolute_difference_in_changes_between_members_as_percent_of_their_mean_size": 16.1}, "rev-vdW-DF2 against r²SCAN+rVV10": {"on_each_member's_sign": {"agree": 5, "disagree": 0}, "on_each_pair's_order": {"agree": 10, "disagree": 0}, "mean_difference": -0.126, "mean_absolute_difference_as_percent_of_the_mean_size": 5.0, "mean_absolute_difference_in_changes_between_members_as_percent_of_their_mean_size": 13.8}}}]}